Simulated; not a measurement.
{"subject": "Segregation of In to the Σ13 (431)[-111] symmetric tilt boundary of Cu (fcc)", "series": ["Guests at the Σ13 (431)[-111] symmetric tilt boundary of Cu (fcc), in which the guest changes", "In at the grain boundaries of Cu (fcc), in which the boundary changes", "In at the Σ13 (431)[-111] symmetric tilt boundary of fcc metals, in which the host changes"], "method": "Plane-wave PAW r²SCAN, at a cutoff of 450 eV, with no spin–orbit coupling, zero-point energy or entropy. The periodic cell has 204 sites and one guest for every 0.98 nm² of the boundary, 9.8 Å from its images. Its size is fixed, and its second boundary, whose atoms are held, is 12.2 Å away. The learned potential PET-MAD proposed forms at the boundary from 27 starts. r²SCAN relaxed 7 of those forms, mostly the likeliest to be lowest. The perfect crystal, in a cell of 108 sites, was searched likewise. The starts had the guest both on sites and in holes, and an atom that it replaces goes to the perfect crystal. A guest beside a vacancy wasn't tried, and a large one may lie lower there. Relaxations ran to 0.015 eV/Å, looser than the program's default, on 4 k-points with a Gaussian smearing of 0.25 eV. Each energy is a single point on 25 k-points, at a smearing of 0.15 eV, with a search for lower electronic states, extrapolated to no smearing. In those the program solves a few k-points and interpolates to the rest, which isn't its default, and the search's trials take a coarser mesh. The other cells' meshes are about as dense. The other methods are such single points on r²SCAN's lowest structures, scaled to their own volume of Cu: PBEsol (360 eV, lengths × 0.9964) and RPBE (360 eV, lengths × 1.0269). Neighbours are an element's atoms up to 1.25 times as far as its nearest. A segregation energy is a form's energy less that of the guest's lowest form in the perfect crystal, so a negative one means that the boundary binds it. Whether the guest would dissolve or precipitate isn't tested.", "known_errors": "In our tests on 14 cases in metals, twice the area moved the lowest segregation energy by 0.04 eV on average (6% of the mean size, and at most 0.20 eV), and the change in the work of separation by 0.05 eV on average (5% of the mean size, and at most 0.39 eV). Harder searches on other potentials found a form over 0.05 eV lower, in the bulk or at the boundary, in none of 40 random cases, and on the faces in 1 of 40.", "lab_check": "This sort missed its lab check, of segregation energies in metals. Differences between guests' enthalpies in one metal were off by 0.43 eV, or 139% of their measured size. The median of three of our higher-energy boundaries stood for a polycrystal. Ours is the lowest site's energy at 0 K, while a measurement is made hot, and averages over many sites.", "clean_boundary": {"method": "r²SCAN", "crystal": "fcc", "sigma": 13, "disorientation_deg": 27.8, "energy_J_m2": 0.94, "excess_volume_A": 0.28, "work_of_separation_J_m2": 2.81, "roomiest_hole_radius_A": 1.92, "roomiest_hole_radius_in_the_bulk_A": 1.79, "repeat_in_coincidence_cells": 1, "found_by": "A search of 692 trials on interatomic potentials, ranked by the learned PET-MAD, varied the grains' slide, the boundary's number of atoms and its repeat, at the crystal's composition. r²SCAN relaxed the lowest candidates, and this is the lowest of those that ended soundly, or the simplest that ties with it. Another form lies within 3% of its energy."}, "in_the_perfect_crystal": [{"form": "in place of Cu", "r²SCAN": {"site_without_the_guest": {"neighbours": "12 Cu at a mean 2.53 Å", "Voronoi_volume_A3": 11.4}, "guest_to_neighbours_A": {"Cu": [2.61, 2.62, 2.62, 2.62, 2.62, 2.62, 2.62, 2.62, 2.62, 2.62, 2.62, 2.62]}, "guest_Voronoi_volume_A3": 12.6, "largest_move_of_the_host_A": 0.09, "guest_Bader_charge_e": 0.42}}], "at_the_boundary": [{"form": "in place of Cu, on the plane (the roomiest site)", "such_places_per_nm2": 3.07, "r²SCAN": {"site_without_the_guest": {"neighbours": "13 Cu at a mean 2.74 Å", "Voronoi_volume_A3": 13.7}, "guest_to_neighbours_A": {"Cu": [2.62, 2.62, 2.66, 2.66, 2.7, 2.71, 2.71, 2.72, 2.73, 3.13, 3.13, 3.15, 3.15, 3.22, 3.25]}, "guest_Voronoi_volume_A3": 15.0, "largest_move_of_the_host_A": 0.2, "guest_Bader_charge_e": 0.48, "segregation_energy_eV": -0.92}}, {"form": "in place of Cu, 1.6 Å from the plane", "such_places_per_nm2": 6.14, "r²SCAN": {"site_without_the_guest": {"neighbours": "11 Cu at a mean 2.56 Å", "Voronoi_volume_A3": 12.3}, "guest_off_that_site_A": 0.35, "guest_to_neighbours_A": {"Cu": [2.53, 2.6, 2.62, 2.69, 2.74, 2.77, 2.77, 2.79, 2.82, 2.84, 2.96, 2.98, 2.99]}, "guest_Voronoi_volume_A3": 14.6, "largest_move_of_the_host_A": 0.62, "guest_Bader_charge_e": 0.46, "segregation_energy_eV": -0.7}}, {"form": "in place of Cu, on the plane", "such_places_per_nm2": 3.07, "r²SCAN": {"site_without_the_guest": {"neighbours": "13 Cu at a mean 2.66 Å", "Voronoi_volume_A3": 12.8}, "guest_to_neighbours_A": {"Cu": [2.52, 2.61, 2.68, 2.68, 2.72, 2.73, 2.74, 2.75, 2.75, 2.85, 2.86, 2.87, 2.87]}, "guest_Voronoi_volume_A3": 14.2, "largest_move_of_the_host_A": 0.19, "guest_Bader_charge_e": 0.45, "segregation_energy_eV": -0.69}}, {"form": "on a site of Cu, whose atom it has pushed into a hole, on the plane", "such_places_per_nm2": 3.07, "r²SCAN": {"site_without_the_guest": {"neighbours": "13 Cu at a mean 2.66 Å", "Voronoi_volume_A3": 12.8}, "guest_to_neighbours_A": {"Cu": [2.52, 2.63, 2.7, 2.7, 2.72, 2.72, 2.75, 2.75, 2.75, 2.85, 2.86, 2.9, 2.9]}, "guest_Voronoi_volume_A3": 14.4, "largest_move_of_the_host_but_for_the_pushed_atom_A": 1.15, "guest_Bader_charge_e": 0.46, "segregation_energy_eV": -0.64}}, {"form": "on a site of Cu, whose atom it has pushed into a hole, 1.6 Å from the plane", "such_places_per_nm2": 6.14, "r²SCAN": {"site_without_the_guest": {"neighbours": "11 Cu at a mean 2.56 Å", "Voronoi_volume_A3": 12.3}, "guest_off_that_site_A": 0.38, "guest_to_neighbours_A": {"Cu": [2.53, 2.62, 2.63, 2.7, 2.73, 2.73, 2.77, 2.81, 2.82, 2.88, 2.95, 2.97, 3.03]}, "guest_Voronoi_volume_A3": 14.7, "largest_move_of_the_host_but_for_the_pushed_atom_A": 1.12, "guest_Bader_charge_e": 0.45, "segregation_energy_eV": -0.61}}, {"form": "in place of Cu, 1.3 Å from the plane", "such_places_per_nm2": 6.14, "r²SCAN": {"site_without_the_guest": {"neighbours": "12 Cu at a mean 2.56 Å", "Voronoi_volume_A3": 11.8}, "guest_to_neighbours_A": {"Cu": [2.56, 2.61, 2.62, 2.62, 2.64, 2.67, 2.7, 2.73, 2.73, 2.78, 2.8, 3.0]}, "guest_Voronoi_volume_A3": 14.1, "largest_move_of_the_host_A": 0.68, "guest_Bader_charge_e": 0.42, "segregation_energy_eV": -0.47}}, {"form": "in place of Cu, 3.5 Å from the plane (the tightest site)", "such_places_per_nm2": 6.14, "r²SCAN": {"site_without_the_guest": {"neighbours": "12 Cu at a mean 2.52 Å", "Voronoi_volume_A3": 11.3}, "guest_to_neighbours_A": {"Cu": [2.53, 2.58, 2.58, 2.61, 2.61, 2.61, 2.62, 2.63, 2.63, 2.65, 2.69, 2.71]}, "guest_Voronoi_volume_A3": 12.7, "largest_move_of_the_host_A": 0.17, "guest_Bader_charge_e": 0.41, "segregation_energy_eV": 0.02}}], "lowest_form": {"segregation_energy_eV": {"r²SCAN": -0.92, "PBEsol": -0.94, "RPBE": -0.78}, "agreement": "The methods agree on the sign. In r²SCAN, PBEsol and RPBE the boundary binds the guest. They span 0.16 eV, or 17% of the largest."}, "cohesion": {"method": "The cell is parted at the weakest cut that was found for the clean boundary (others may be as weak) by 13 Å of vacuum, with a dipole correction, and relaxed. The change in the work of separation is the guest's energy on the faces less that in its lowest form at the boundary (Rice and Wang's measure), so a positive one strengthens it and a negative one embrittles it. This is ideal brittle parting, with no plasticity, and it matters only as far as the guest gathers there. r²SCAN relaxed 5 of the potential's forms on the faces.", "lab_check": "This sort passed its lab check, of the sign of a guest's effect on cohesion in metals. Most of those measurements are loose, and the size of the change is unchecked.", "with_the_guest_in_its_lowest_form_on_or_just_under_either_face": {"form": "added, 0.8 Å beyond the outermost plane of a face", "r²SCAN": {"guest_to_neighbours_A": {"Cu": [2.66, 2.68, 2.68, 2.72, 2.73, 2.82]}, "largest_move_of_the_host_A": 0.09, "guest_Bader_charge_e": 0.3, "change_in_work_function_eV": -0.03, "segregation_energy_eV": -1.37}, "change_in_work_of_separation_eV_per_guest": {"r²SCAN": -0.45, "PBEsol": -0.41, "RPBE": -0.35}, "at_this_coverage": {"r²SCAN": {"J_m2": -0.07, "percent_of_the_clean_work": -2.6}}, "agreement": "The methods agree on the sign. In r²SCAN, PBEsol and RPBE it lowers the work of separation of the boundary. They span 0.10 eV, or 22% of the largest."}, "with_the_guest_left_where_that_cut_finds_it": {"form": "in place of Cu, in the outermost plane of a face", "r²SCAN": {"site_without_the_guest": {"neighbours": "9 Cu at a mean 2.51 Å"}, "guest_off_that_site_A": 0.88, "guest_to_neighbours_A": {"Cu": [2.64, 2.66, 2.67, 2.68, 2.7, 2.72, 3.12, 3.26]}, "largest_move_of_the_host_A": 0.06, "guest_Bader_charge_e": 0.36, "change_in_work_function_eV": -0.05, "segregation_energy_eV": -1.23}, "change_in_work_of_separation_eV_per_guest": {"r²SCAN": -0.31, "PBEsol": -0.27, "RPBE": -0.23}, "at_this_coverage": {"r²SCAN": {"J_m2": -0.05, "percent_of_the_clean_work": -1.8}}, "agreement": "The methods agree on the sign. In r²SCAN, PBEsol and RPBE it lowers the work of this parting, which isn't the easiest. They span 0.08 eV, or 26% of the largest."}}, "structure": {"about": "The lowest form at the boundary, relaxed in r²SCAN, in Å, from the guest outwards. The boundary is normal to z.", "cell": [[8.258, 5.263, 0.0], [-2.064, 10.526, 0.0], [0.0, 0.0, 24.396]], "atoms": "In 0.00 0.00 0.00; Cu -2.39 -1.07 0.02; Cu -0.26 -2.61 0.01; Cu -0.25 2.26 -1.38; Cu -0.26 2.25 1.40; Cu -2.30 1.41 0.00; Cu 1.94 0.88 -1.67; Cu 1.93 0.87 1.69; Cu 1.87 -1.59 -1.17; Cu 1.87 -1.60 1.20; Cu -0.25 -1.99 -2.41; Cu -0.18 0.45 -3.10; Cu -0.18 0.44 3.12; Cu -0.26 -2.00 2.43; Cu -2.28 -0.53 -2.22; Cu -2.29 -0.54 2.24; Cu 1.80 2.73 0.01; Cu -2.30 1.85 -2.75; Cu -2.31 1.85 2.78; Cu 1.85 -0.95 -3.52; Cu -2.32 -3.09 -1.33; Cu 1.84 -0.96 3.54; Cu -2.33 -3.10 1.35; Cu 4.00 -1.06 0.02; Cu 3.93 1.37 0.00; Cu -0.19 4.23 0.02; Cu 1.87 -3.89 0.00; Cu 1.80 3.30 -2.43; Cu 1.79 3.29 2.45; Cu -2.32 3.71 -1.16; Cu -2.33 3.70 1.19; Cu 3.94 -0.50 -2.20; Cu 3.93 -0.51 2.24; Cu -4.30 0.83 -1.57; Cu -4.30 0.82 1.58; Cu -0.16 -4.42 -1.62; Cu -0.17 -4.43 1.64; Cu 1.85 -3.41 -2.76; Cu 1.84 -3.42 2.78; Cu -0.23 2.86 -3.83; Cu 1.86 1.47 -4.17; Cu -0.24 2.85 3.86; Cu 1.85 1.46 4.19; Cu -2.28 -2.41 -3.82; Cu -0.21 -1.38 -4.87; Cu -2.29 -2.42 3.84; Cu -0.22 -1.38 4.89; Cu -2.26 0.06 -4.57; Cu -2.26 0.05 4.59; Cu 3.90 -3.10 -1.31; Cu -4.35 2.76 0.01; Cu 3.89 -3.11 1.33; Cu 3.92 1.86 -2.78; Cu 3.92 1.86 2.81; Cu -0.21 4.75 -2.21; Cu -0.22 4.75 2.25; Cu 3.82 3.66 1.19; Cu 3.83 3.67 -1.17; Cu -2.00 -5.23 -0.01; Cu -0.20 -3.81 -4.15; Cu 2.08 5.25 -0.02; Cu -0.21 -3.81 4.17; Cu -4.35 -0.96 -3.52; Cu -0.20 1.06 -5.59; Cu -4.36 -0.96 3.54; Cu -0.20 1.05 5.61; Cu 3.90 -2.41 -3.80; Cu 3.89 -2.41 3.82; Cu -2.28 4.30 -3.52; Cu -2.30 4.29 3.54; Cu 3.94 0.06 -4.56; Cu 3.93 0.05 4.59; Cu -2.23 -4.83 -3.08; Cu -2.24 -4.84 3.10; Cu -4.34 1.46 -4.14; Cu -4.35 1.45 4.16; Cu 1.85 -2.79 -5.21; Cu -2.29 2.46 -5.22; Cu 1.84 -2.80 5.24; Cu -2.29 2.46 5.24; Cu 1.86 -0.35 -5.94; Cu 1.86 -0.36 5.96; Cu 1.85 3.89 -4.88; Cu 1.84 3.89 4.90; Cu 1.90 5.70 -3.07; Cu 1.89 5.69 3.09; Cu -2.27 -1.79 -6.26; Cu -2.28 -1.79 6.29; Cu 3.92 2.47 -5.22; Cu 3.91 2.47 5.25; Cu -0.19 5.32 -4.57; Cu -0.20 5.31 4.59; Cu -0.21 3.48 -6.27; Cu -0.21 3.47 6.29; Cu 1.85 2.07 -6.64; Cu 1.84 2.07 6.66; Cu -2.26 -4.21 -5.57; Cu -4.33 -0.35 -5.94; Cu -2.27 -4.21 5.59; Cu -0.22 -3.20 -6.63; Cu -2.26 0.65 -6.99; Cu -0.20 -0.76 -7.33; Cu -4.33 -0.35 5.96; Cu -0.22 -3.20 6.65; Cu -2.26 0.65 7.01; Cu -0.20 -0.77 7.36; Cu 3.92 -1.79 -6.26; Cu 3.91 -1.79 6.28; Cu -2.33 -7.25 -2.39; Cu -2.34 -7.26 2.42; Cu 3.93 0.66 -6.98; Cu 3.93 0.65 7.01; Cu 1.84 -2.20 -7.63; Cu 1.84 -2.20 7.65; Cu -0.20 -5.62 -5.93; Cu -4.35 2.07 -6.63; Cu -0.21 -5.62 5.96; Cu -4.35 2.06 6.65; Cu -0.21 1.66 -8.06; Cu -0.21 1.66 8.09; Cu -2.29 3.07 -7.63; Cu -2.28 -6.64 -4.86; Cu -2.29 3.06 7.65; Cu -2.29 -6.65 4.89; Cu 1.87 -4.61 -6.98; Cu 1.87 -4.61 7.01; Cu 1.87 0.27 -8.39; Cu 1.87 0.27 8.42; Cu 1.87 6.32 -5.57; Cu 1.86 6.32 5.59; Cu 1.87 4.51 -7.33; Cu 1.87 4.50 7.36; Cu -2.26 -1.18 -8.68; Cu -2.26 -1.19 8.70; Cu 3.91 3.07 -7.63; Cu -2.27 -3.60 -8.06; Cu 3.91 3.07 7.66; Cu -2.27 -3.61 8.08; Cu -4.32 0.27 -8.39; Cu -4.32 0.27 8.41; Cu -0.24 -2.57 -9.12; Cu -0.24 -2.58 9.14; Cu -0.19 4.08 -8.68; Cu 3.94 -1.18 -8.68; Cu -0.19 4.08 8.70; Cu 3.93 -1.18 8.70; Cu 1.82 2.69 -9.13; Cu 1.82 2.69 9.15; Cu -2.26 -6.03 -7.33; Cu -0.19 -4.99 -8.39; Cu -2.26 -6.03 7.35; Cu -0.19 -5.00 8.41; Cu -2.26 1.27 -9.44; Cu -0.16 -0.17 -9.80; Cu -2.26 1.27 9.46; Cu -0.16 -0.17 9.82; Cu 1.86 -1.63 -9.98; Cu 1.86 -1.63 10.00; Cu 3.93 1.27 -9.44; Cu 3.93 1.27 9.46; Cu 1.87 -3.99 -9.44; Cu 1.87 -4.00 9.46; Cu -4.37 2.69 -9.12; Cu -4.37 2.69 9.14; Cu 1.86 6.93 -8.06; Cu 1.85 6.92 8.08; Cu -0.26 2.28 -10.59; Cu -2.27 3.63 -9.98; Cu -0.26 2.28 10.62; Cu -2.27 3.63 10.00; Cu 1.88 0.96 -10.87; Cu 1.88 0.96 10.89; Cu 1.91 5.10 -9.80; Cu 1.91 5.09 9.82; Cu -2.32 -2.98 -10.59; Cu -2.26 -0.57 -11.02; Cu -2.32 -2.98 10.62; Cu -2.26 -0.57 11.04; Cu 3.92 3.64 -9.98; Cu 3.92 3.63 10.00; Cu -2.22 -5.43 -9.80; Cu -2.22 -5.43 9.82; Cu 3.87 -2.98 -10.59; Cu -0.18 -4.30 -10.87; Cu 3.87 -2.98 10.62; Cu -0.18 -4.30 10.89; Cu 3.93 -0.57 -11.02; Cu -4.31 0.96 -10.87; Cu 3.93 -0.57 11.04; Cu -4.31 0.96 10.89; Cu -0.20 4.70 -11.02; Cu -0.20 4.70 11.04; Cu -0.22 0.39 -12.19; Cu 1.77 -1.06 -12.19; Cu -0.48 -2.13 -12.19; Cu -2.30 1.77 -12.19; Cu 1.59 3.13 -12.19; Cu 1.83 -3.49 -12.19; Cu 3.89 1.77 -12.19; Cu -4.42 -1.07 -12.19; Cu -2.36 4.20 -12.19; Cu -2.29 -4.87 -12.19; Cu 1.84 5.65 -12.19; Cu -2.54 -7.40 -12.19"}, "run_times": ["relaxations with the learned potential PET-MAD, which propose the guest's sites, 3 runs (108 to 204 atoms): 106 to 468 s each on 16 vCPUs (AMD EPYC, Intel Xeon).", "r²SCAN relaxation, 4 runs (108 to 109 atoms): 95 to 339 s each on 8 vCPUs (AMD EPYC, Intel Xeon).", "r²SCAN single point, with a search for lower electronic states, in the DFT code, 2 runs (108 atoms): 354 to 466 s each on 16 vCPUs (AMD EPYC).", "PBEsol stresses of the perfect crystal, for its lattice, in the DFT code (1 atoms): 4 s on 16 vCPUs (AMD EPYC).", "PBEsol single point, with a search for lower electronic states, in the DFT code, 2 runs (108 atoms): 319 to 676 s each on 8 vCPUs (AMD EPYC, Intel Xeon).", "RPBE stresses of the perfect crystal, for its lattice, in the DFT code (1 atoms): 5 s on 16 vCPUs (AMD EPYC).", "RPBE single point, with a search for lower electronic states, in the DFT code, 2 runs (108 atoms): 466 to 721 s each on 8 vCPUs (AMD EPYC, Intel Xeon).", "r²SCAN relaxation, 13 runs (204 to 205 atoms): 140 to 883 s each on 16 vCPUs (AMD EPYC, Intel Xeon, Intel Xeon 6975P-C).", "r²SCAN single point, with a search for lower electronic states, in the DFT code (204 atoms): 604 s on 32 vCPUs (AMD EPYC).", "r²SCAN relaxation, 7 runs (204 to 205 atoms): 12 to 22 s each on one H100.", "r²SCAN single point, with a search for lower electronic states, in the DFT code, 10 runs (204 to 205 atoms): 50 to 73 s each on one H100.", "PBEsol single point, with a search for lower electronic states, in the DFT code, 3 runs (204 to 205 atoms): 36 s each on one H100.", "PBEsol single point, with a search for lower electronic states, in the DFT code, 2 runs (204 atoms): 27 to 35 s each on one H200.", "RPBE single point, with a search for lower electronic states, in the DFT code, 3 runs (204 to 205 atoms): 35 to 48 s each on one H100.", "RPBE single point, with a search for lower electronic states, in the DFT code, 2 runs (204 atoms): 30 to 37 s each on one H200.", "r²SCAN single point, with a search for lower electronic states, in the DFT code (204 atoms): 66 s on one H200."]}